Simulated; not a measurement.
{"material": "Fddd Sc₂Se₃(001) on F-43m GaSb(110)", "family": "junctions of semiconductors and insulators", "design": {"substrate": "GaSb", "film": "Sc2Se3", "fit": 1}, "method": "One abrupt interface between two stoichiometric slabs in vacuum, at 0 K, with the film strained to the substrate. Indices are on the axes of each space group's standard setting. Each crystal was relaxed beforehand in r²SCAN+rVV10 in VASP. The learned potential PET-MAD ranked its faces and endings, and with D3 chose the arrangement, and but for magnetic metals and some other magnets set the film's thinning and inner displacements and each slab's far face, which DFT holds as they are. r²SCAN+rVV10 in our DFT code (PAW, 480 eV, dipole correction) relaxed up to 6 Å on each side of the interface, and the same atoms of each slab alone, for up to three pairs of endings. The values are those of the pair with the highest work of separation less the cost of its two cuts, which is the potential's less what the bare slabs gain in DFT. Band edges are those of the unstrained bulk crystals in HSE06, plus any spin–orbit shift from r²SCAN in VASP, lined up by the atoms' potentials in each slab's middle, and followed to the interface along any field there.", "check_against_measurements": {"summary": "The valence offsets were compared with published measurements on 103 pairs, whatever face was measured, and the conduction offsets on 40, many of them derived from measured gaps. They were 0.91 and 0.93 eV off (root mean square). Half of the valence offsets were within 0.38 eV, but 19 missed by over 1 eV, and the worst by 3.9 eV. Sorted afterwards, those with a face that is said to be made neutral by a partly filled plane, or with a warning of a field, did no better than predicting no change, and those with a gap of over 6 eV were about 1.2 eV off. The work and the dipole are unchecked. About a fifth of the library was added after this comparison: most of its magnets, ordered alloys and semimetals, every crystal of over 24 atoms, and those with Pr, Nd or a noble gas.", "properties": {"valence offset": {"bar": "missed, with a mean error in a change of 0.92 eV, against a bar of 0.35 and 1.76 for predicting no change", "least_change_taken_as_resolved": "0.95 eV"}, "conduction offset": {"bar": "missed, with a mean error in a change of 0.70 eV, against a bar of 0.35 and 1.42 for predicting no change", "least_change_taken_as_resolved": "0.95 eV"}}}, "known_limit": "Our DFT code often warns that a k-mesh, which is shifted off Γ, lacks the crystal's symmetry. For 107 bulk crystals with that warning, the HSE06 gaps were within 0.1 eV of VASP's. Its effect on the slabs is untested.", "warnings": ["Nothing tests how far the two crystals would react in time, or whether this interface could be grown. Other faces, endings or oxygen contents can give very different values."], "caution": "Some of these results are doubtful; see the notes after them.", "substrate": {"formula": "GaSb", "space_group": "F-43m", "lattice_lengths_A": [6.11, 6.11, 6.11], "face": "(110)", "cells_in_the_ending": 1, "outer_planes_before_relaxing": "GaSb, GaSb at 2.2 Å", "on_the_relaxed_bare_face": "each element's outermost atom lies at a depth of 0.0 Å for Sb and 0.8 Å for Ga", "hse06_gap_eV": 0.61, "r2scan_rvv10_gap_without_spin_orbit_coupling_eV": 0.49, "spin_orbit_coupling_included": true, "bare_ionisation_energy_eV": 4.57, "bare_electron_affinity_eV": 3.95}, "film": {"formula": "Sc2Se3", "space_group": "Fddd", "lattice_lengths_A": [7.689, 10.84, 23.003], "face": "(001)", "cells_in_the_ending": 1, "outer_planes_before_relaxing": "ScSe₂, Sc₂Se₂ at 1.9 Å", "on_the_relaxed_bare_face": "each element's outermost atom lies at a depth of 0.0 Å for Se and 0.4 Å for Sc", "note": "The lattice lengths are the unstrained crystal's, and the bare levels the strained film's.", "hse06_gap_eV": 1.25, "r2scan_rvv10_gap_without_spin_orbit_coupling_eV": 0.9, "spin_orbit_coupling_included": true, "bare_ionisation_energy_eV": 5.36, "bare_electron_affinity_eV": 4.11}, "fit": "2 cells of Sc₂Se₃(001) on 3 of GaSb(110), with [100] along [1-1-2], in 79.2 Å² and 146 atoms; the film is strained by −2.4% and −2.7% in the plane and +1.4% along its normal", "values": {"valence_offset_eV": -1.1, "conduction_offset_eV": -0.46, "work_of_separation_J_per_m2": 0.35, "shortest_distance_across_A": 2.58, "interface_dipole_eV": -0.31, "alignment": "staggered (type II), with the lower conduction edge in Sc₂Se₃ and the higher valence edge in GaSb"}, "standard_errors": {"valence_offset_eV": 0.2, "conduction_offset_eV": 0.2, "interface_dipole_eV": 0.2}, "definitions": {"valence_offset_eV": "The film's valence edge less the substrate's.", "conduction_offset_eV": "The film's conduction edge less the substrate's.", "work_of_separation_J_per_m2": "The energy to part the interface into two relaxed slabs, with the film still strained.", "shortest_distance_across_A": "The shortest distance between an atom of the substrate and one of the film.", "interface_dipole_eV": "How far joining raises the film's levels against the substrate's, from where a common vacuum level puts them.", "standard_errors": "Rough allowances for tied endings, a field in a slab, charge in r²SCAN's bands or a semimetal's gap on the k-mesh. They aren't statistical, and leave out the method's own error."}, "search": ["the learned potential PET-MAD, with D3's dispersion, relaxed 32 placings, and has a work of separation of 0.37 J/m² for this one", "GaSb ends, before relaxing and in one cell of its face, in GaSb, GaSb at 2.2 Å", "Sc₂Se₃ ends, before relaxing and in one cell of its face, in ScSe₂, Sc₂Se₂ at 1.9 Å"], "other_endings": [], "bonding": "shortest distance across 2.58 Å (Se–Ga, the film's atom first); contacts within 1.17 times their covalent radii and 0.7 Å of both atoms' shortest: Se–Ga 2.5 per nm² at 2.58–2.70 Å, Se–Sb 1.3 per nm² at 2.63 Å, Sc–Ga 1.3 per nm² at 2.94 Å, Sc–Sb 2.5 per nm² at 3.02–3.12 Å", "structure": {"cell_A": [[4.32, 6.11, 0.0], [-8.64, 6.11, 0.0], [0.0, 0.0, 60.48]], "symbols": "Ga Sb Ga Sb Ga Sb Ga Sb Ga Sb Ga Sb Ga Sb Ga Sb Ga Sb Ga Sb Ga Sb Ga Sb Ga Sb Ga Sb Ga Sb Ga Sb Ga Sb Ga Sb Ga Sb Ga Sb Ga Sb Ga Sb Ga Sb Ga Sb Ga Sb Ga Sb Ga Sb Ga Sb Ga Sb Ga Sb Ga Sb Ga Sb Ga Sb Sc Se Se Sc Se Se Sc Se Se Sc Sc Se Se Sc Se Se Sc Se Se Sc Sc Se Se Sc Se Se Sc Se Se Sc Sc Se Se Sc Se Se Sc Se Se Sc Sc Se Se Sc Se Se Sc Se Se Sc Sc Se Se Sc Se Se Sc Se Se Sc Sc Se Se Sc Se Se Sc Se Se Sc Sc Se Se Sc Se Se Sc Se Se Sc", "substrate_atoms": 66, "positions_from_the_learned_potential_A": [[-0.01, 6.57, 8.29], [-2.17, 7.85, 7.51], [-2.16, 9.14, 9.85], [-4.32, 4.57, 9.98], [-4.32, 6.12, 12.12], [-2.16, 7.66, 12.08], [-2.16, 9.16, 14.26], [-4.32, 10.69, 14.26], [-4.32, 6.11, 16.42], [-2.16, 7.64, 16.42], [-2.16, 9.16, 18.58], [-4.32, 10.69, 18.58], [-4.32, 6.11, 20.74], [-2.16, 7.64, 20.74], [-2.16, 9.16, 22.9], [-4.32, 10.69, 22.9], [-4.3, 6.12, 25.08], [-2.13, 7.62, 25.02], [-2.16, 9.22, 27.09], [-4.39, 10.63, 27.16], [-3.97, 6.18, 29.38], [-2.1, 7.94, 29.31], [-4.33, 6.57, 8.29], [-6.49, 7.85, 7.51], [-6.48, 9.14, 9.85], [-4.32, 10.68, 9.98], [0.0, 0.01, 12.12], [-6.48, 7.66, 12.08], [-6.48, 9.16, 14.26], [0.0, 4.58, 14.26], [0.0, 0.0, 16.42], [-6.48, 7.64, 16.42], [2.16, 3.05, 18.58], [0.0, 4.58, 18.58], [0.0, 0.0, 20.74], [-6.48, 7.64, 20.74], [-6.48, 9.16, 22.9], [0.0, 4.58, 22.9], [4.27, 6.12, 25.05], [-6.5, 7.61, 25.08], [2.07, 3.03, 27.25], [-0.0, 4.65, 27.35], [4.09, 6.18, 29.19], [-6.44, 7.33, 29.29], [-0.01, 0.46, 8.29], [-2.17, 1.74, 7.51], [-2.16, 3.03, 9.85], [0.0, 4.57, 9.98], [0.0, 6.12, 12.12], [-2.16, 1.55, 12.08], [-2.16, 3.05, 14.26], [-4.32, 4.58, 14.26], [0.0, 6.11, 16.42], [2.16, 7.64, 16.42], [-2.16, 3.05, 18.58], [-4.32, 4.58, 18.58], [0.0, 6.11, 20.74], [2.16, 7.64, 20.74], [-2.16, 3.05, 22.9], [-4.32, 4.58, 22.9], [0.03, 6.06, 25.11], [-2.18, 1.55, 25.06], [-2.09, 3.03, 27.26], [-4.28, 4.58, 27.25], [0.0, 6.11, 29.78], [-2.14, 1.78, 29.54], [-1.64, 6.78, 52.59], [-3.7, 8.24, 52.97], [0.42, 5.32, 52.97], [-4.88, 6.78, 51.07], [-2.75, 5.19, 50.92], [-0.52, 8.37, 50.91], [-2.72, 9.83, 51.07], [0.53, 5.25, 49.09], [-3.8, 8.3, 49.08], [-1.64, 6.78, 49.0], [1.6, 6.78, 47.13], [-0.57, 8.3, 47.1], [-2.7, 5.25, 47.1], [-3.8, 3.72, 45.2], [-3.79, 8.31, 45.18], [0.52, 5.25, 45.19], [-1.63, 6.78, 45.17], [-2.71, 5.23, 43.26], [-0.56, 8.33, 43.27], [1.6, 6.78, 43.24], [-5.96, 9.83, 41.29], [0.52, 5.27, 41.27], [-3.79, 8.29, 41.27], [-0.55, 3.72, 39.37], [-0.55, 8.3, 39.35], [-2.71, 5.25, 39.35], [1.6, 6.78, 39.34], [-3.78, 8.31, 37.44], [0.51, 5.25, 37.43], [-5.96, 9.83, 37.41], [-0.53, 3.7, 35.47], [-2.69, 5.28, 35.54], [-0.57, 8.28, 35.56], [-1.64, 6.75, 33.61], [0.49, 5.22, 33.46], [-3.83, 8.25, 33.58], [-3.8, 3.73, 33.69], [-0.41, 8.25, 31.94], [-2.92, 5.25, 31.62], [-0.75, 3.79, 31.49], [-8.12, 6.78, 52.59], [-1.54, 2.13, 52.97], [-6.06, 5.32, 52.97], [1.6, 6.78, 51.07], [-4.91, 11.3, 50.92], [-7.0, 8.37, 50.91], [-0.56, 3.72, 51.07], [-5.95, 5.25, 49.09], [-1.64, 2.2, 49.08], [-8.12, 6.78, 49.0], [-4.88, 6.78, 47.13], [-7.05, 8.3, 47.1], [-4.86, 11.36, 47.1], [-5.96, 9.83, 45.2], [-1.63, 2.2, 45.18], [-5.96, 5.25, 45.19], [-8.12, 6.78, 45.17], [-4.87, 11.34, 43.26], [-7.04, 8.33, 43.27], [-4.88, 6.78, 43.24], [-3.8, 3.73, 41.29], [-5.96, 5.27, 41.27], [-1.63, 2.18, 41.27], [-2.71, 9.83, 39.37], [-7.03, 8.3, 39.35], [-4.87, 11.36, 39.35], [-4.88, 6.78, 39.34], [-1.62, 2.2, 37.44], [-5.97, 5.25, 37.43], [-3.8, 3.72, 37.41], [-2.72, 9.85, 35.53], [-4.9, 11.4, 35.41], [-6.99, 8.31, 35.37], [-8.11, 6.77, 33.48], [-5.95, 5.27, 33.56], [-1.61, 2.2, 33.51], [-5.94, 9.89, 33.5], [1.5, 2.35, 31.56], [-4.66, 11.23, 31.49], [-2.58, 9.63, 31.79]], "relaxed_positions_A": [[-0.01, 6.57, 8.29], [-2.17, 7.85, 7.51], [-2.16, 9.14, 9.85], [-4.32, 4.57, 9.98], [-4.32, 6.12, 12.12], [-2.16, 7.66, 12.08], [-2.16, 9.16, 14.26], [-4.32, 10.69, 14.26], [-4.32, 6.11, 16.42], [-2.16, 7.64, 16.42], [-2.16, 9.16, 18.58], [-4.32, 10.69, 18.58], [-4.32, 6.11, 20.74], [-2.16, 7.64, 20.74], [-2.16, 9.16, 22.9], [-4.32, 10.69, 22.9], [-4.29, 6.13, 25.07], [-2.11, 7.62, 25.01], [-2.16, 9.22, 27.07], [-4.38, 10.62, 27.14], [-3.95, 6.21, 29.34], [-2.05, 7.94, 29.3], [-4.33, 6.57, 8.29], [-6.49, 7.85, 7.51], [-6.48, 9.14, 9.85], [-4.32, 10.68, 9.98], [0.0, 0.01, 12.12], [-6.48, 7.66, 12.08], [-6.48, 9.16, 14.26], [0.0, 4.58, 14.26], [0.0, 0.0, 16.42], [-6.48, 7.64, 16.42], [2.16, 3.05, 18.58], [0.0, 4.58, 18.58], [0.0, 0.0, 20.74], [-6.48, 7.64, 20.74], [-6.48, 9.16, 22.9], [0.0, 4.58, 22.9], [4.27, 6.12, 25.04], [-6.49, 7.61, 25.08], [2.06, 3.04, 27.23], [0.0, 4.69, 27.35], [4.1, 6.18, 29.16], [-6.44, 7.31, 29.28], [-0.01, 0.46, 8.29], [-2.17, 1.74, 7.51], [-2.16, 3.03, 9.85], [0.0, 4.57, 9.98], [0.0, 6.12, 12.12], [-2.16, 1.55, 12.08], [-2.16, 3.05, 14.26], [-4.32, 4.58, 14.26], [0.0, 6.11, 16.42], [2.16, 7.64, 16.42], [-2.16, 3.05, 18.58], [-4.32, 4.58, 18.58], [0.0, 6.11, 20.74], [2.16, 7.64, 20.74], [-2.16, 3.05, 22.9], [-4.32, 4.58, 22.9], [0.05, 6.05, 25.09], [-2.18, 1.56, 25.06], [-2.07, 3.04, 27.25], [-4.26, 4.57, 27.23], [0.01, 6.08, 29.82], [-2.14, 1.77, 29.55], [-1.64, 6.77, 52.63], [-3.7, 8.23, 53.01], [0.42, 5.3, 53.01], [-4.88, 6.76, 51.11], [-2.76, 5.17, 50.96], [-0.53, 8.36, 50.96], [-2.72, 9.82, 51.11], [0.52, 5.24, 49.13], [-3.81, 8.29, 49.13], [-1.64, 6.76, 49.04], [1.6, 6.77, 47.17], [-0.58, 8.29, 47.15], [-2.71, 5.24, 47.15], [-3.8, 3.71, 45.24], [-3.8, 8.3, 45.23], [0.52, 5.24, 45.23], [-1.64, 6.76, 45.21], [-2.72, 5.22, 43.31], [-0.57, 8.31, 43.31], [1.6, 6.77, 43.29], [-5.96, 9.82, 41.34], [0.51, 5.26, 41.32], [-3.8, 8.27, 41.32], [-0.56, 3.71, 39.41], [-0.56, 8.29, 39.4], [-2.72, 5.24, 39.4], [1.6, 6.76, 39.39], [-3.79, 8.29, 37.48], [0.5, 5.24, 37.48], [-5.96, 9.82, 37.46], [-0.54, 3.68, 35.48], [-2.7, 5.25, 35.58], [-0.59, 8.28, 35.6], [-1.64, 6.75, 33.67], [0.48, 5.19, 33.5], [-3.82, 8.26, 33.59], [-3.81, 3.72, 33.69], [-0.41, 8.21, 31.97], [-2.93, 5.26, 31.66], [-0.76, 3.8, 31.49], [-8.13, 6.77, 52.63], [-1.54, 2.12, 53.01], [-6.07, 5.3, 53.01], [1.6, 6.76, 51.11], [-4.92, 11.28, 50.96], [-7.01, 8.36, 50.96], [-0.56, 3.71, 51.11], [-5.96, 5.24, 49.13], [-1.65, 2.18, 49.13], [-8.12, 6.76, 49.04], [-4.88, 6.77, 47.17], [-7.06, 8.29, 47.15], [-4.87, 11.35, 47.15], [-5.96, 9.82, 45.24], [-1.64, 2.19, 45.23], [-5.96, 5.24, 45.23], [-8.12, 6.76, 45.21], [-4.88, 11.33, 43.31], [-7.05, 8.31, 43.31], [-4.88, 6.77, 43.29], [-3.8, 3.71, 41.34], [-5.97, 5.26, 41.32], [-1.64, 2.16, 41.32], [-2.72, 9.82, 39.41], [-7.04, 8.29, 39.4], [-4.88, 11.35, 39.4], [-4.88, 6.76, 39.39], [-1.63, 2.18, 37.48], [-5.98, 5.24, 37.48], [-3.8, 3.71, 37.46], [-2.73, 9.84, 35.54], [-4.91, 11.37, 35.43], [-6.98, 8.3, 35.4], [-8.12, 6.76, 33.51], [-5.97, 5.25, 33.57], [-1.61, 2.19, 33.54], [-5.95, 9.87, 33.5], [1.5, 2.31, 31.55], [-4.68, 11.23, 31.51], [-2.58, 9.62, 31.76]], "largest_force_eV_per_A": 0.018}, "notes_on_the_results": {"warnings": ["In r²SCAN's narrower gaps the two crystals' bands overlap, so charge that passes between them may make the offsets too small."]}, "run_times": ["structure search with the learned potential PET-MAD and D3 (146 atoms): 237 s on 16 vCPUs (AMD EPYC).", "r²SCAN+rVV10 potentials and edges of a bulk crystal in our DFT code, 2 runs (2 to 20 atoms): 4 to 9 s each on 16 vCPUs (AMD EPYC).", "HSE06 band edges of a bulk crystal in our DFT code (2 atoms): 8 s on 16 vCPUs (AMD EPYC).", "HSE06 band edges of a bulk crystal in our DFT code (20 atoms): 35 s on 60 vCPUs (AMD EPYC).", "r²SCAN+rVV10 relaxation of a slab in our DFT code, 3 runs (66 to 146 atoms): 58 to 341 s each on 16 vCPUs (AMD EPYC, Intel Xeon).", "r²SCAN+rVV10 single point of a slab in our DFT code, 3 runs (66 to 146 atoms): 144 to 183 s each on 16 vCPUs (AMD EPYC, Intel Xeon)."]}